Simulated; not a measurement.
{"title": "Ordered monolayers of R–OH (R = octyl) on bare anatase TiO₂(101)", "method": "Plane-wave PAW DFT in VASP 6.6.1, at 0 K with no vibrations. rev-vdW-DF2 relaxed the structures, and r²SCAN+rVV10, optB88-vdW and BEEF-vdW are single points on those. The three vdW-DFs use VASP's recommended PAW datasets at 500 eV, and r²SCAN+rVV10 harder ones at 600 eV. The single points have real-space projectors, a dipole correction and on a metal a finer mesh of k-points than the relaxations. Smearing is Gaussian, of 0.15 eV on a metal and otherwise 0.03, and energies are extrapolated to none. At each density, rigid molecules with extended chains were packed from random starts, the learned potential PET-MAD-S with D3 relaxed and varied the best of those, and DFT relaxed the lowest few. The free molecule is the lowest of up to four conformers, with its chain extended. A second search on the potential began from the lowest arrangements of the heads and their protons that it had found with ethyl tails.", "known_errors": "This kind of calculation missed our marks against measured monolayers, each of which was compared at its measured density, or else at the one with the lowest energy per molecule. For 33 layers the change of work function was off by 0.5 to 0.6 eV (69 to 87%, by the functional), mostly too negative, which is about as poor as guessing one value. Only 8 of those were measured from a clean face, and there rev-vdW-DF2 was off by 0.4 eV (56%). The tilts of 22 were off by 23° (109%), mostly too large. The thicknesses of 13 were off by 18%, and the densities of 18 by 19%, both mostly too small. The energies are unchecked. A second, harder search of 55 random layers found a packing over 0.1 eV lower for 3 of them, by up to 0.3 eV (16%). It moved their changes of work function, which depend strongly on the packing, by about 0.14 eV (12%) on average, and by up to 1.6 eV. Finer k-points moved 16 layers' energies by at most 0.02 eV (0.3% on average). The layer is a perfect crystal with at most three molecules in its cell, on a flat face. So small a cell can space the heads unevenly, which overstates a layer's crowding. A real layer has disordered chains, domains and pinholes, and may rebuild the face, as thiolates do on Cu, Ag and Au by binding adatoms. The search started from the stated form of the head, with acidic protons free to move, so another form may be lower. No barrier to forming the layer, or to its falling apart, was calculated. The energies leave out the entropy that a gas loses on binding, and any solvent, so they don't by themselves say which density forms. ", "face": {"name": "bare anatase TiO₂(101)", "made": "The slab was cut from the bulk crystal, with 4 corrugated layers, of which the lowest is held. Its back is bare and relaxed. It keeps the lattice constants of r²SCAN+rVV10, and was relaxed again in each layer's own cell."}, "molecule": {"formula": "C₈H₁₈O", "smiles": "OCCCCCCCC", "R": "octyl"}, "equation": "R–OH → RO* + H*", "notation": "* marks what is on the face, and a negative energy is downhill from the clean face and the gas. The H* is on one of the face's anions. A tilt is from the face's normal, and the thickness runs from the clean face's highest atom to each molecule's highest, both other than H, and is averaged over the cell's molecules. The change of work function is that of the vacuum level over the face, against that under the slab. It leaves out band bending.", "layers": [{"molecules_per_nm²": 5.17, "area_per_molecule_Å²": 19.3, "molecules_in_the_cell": 2, "k_points": "3×3", "energy_of_the_equation_per_molecule_eV": {"rev-vdW-DF2": -1.54, "r²SCAN+rVV10": -1.66, "optB88-vdW": -1.91, "BEEF-vdW": -1.1}, "energy_per_area_in_rev-vdW-DF2_eV_per_nm²": -8.0, "change_of_work_function_eV": {"rev-vdW-DF2": -1.78, "r²SCAN+rVV10": -1.75, "optB88-vdW": -1.78, "BEEF-vdW": -1.72}, "tilt_of_each_tail_degrees": [30, 25], "thickness_Å": 10.1, "gauche_bonds_within_the_cell's_tails": 0, "each_molecule's_bonds_to_the_face_Å": ["O–Ti 1.95", "O–Ti 2.19"], "packings_relaxed_with_the_potential": 428, "DFT's_other_packings_above_it_eV_per_molecule": [0.03, 0.21], "notes_on_the_results": {"doubts": ["Protons moved as it relaxed. In each cell the molecules have given 1 to the face, where by the equation they give 2. The values are of the relaxed structure."]}}, {"molecules_per_nm²": 3.45, "area_per_molecule_Å²": 29.0, "molecules_in_the_cell": 2, "k_points": "2×3", "energy_of_the_equation_per_molecule_eV": {"rev-vdW-DF2": -1.51, "r²SCAN+rVV10": -1.62, "optB88-vdW": -1.86, "BEEF-vdW": -1.22}, "energy_per_area_in_rev-vdW-DF2_eV_per_nm²": -5.2, "change_of_work_function_eV": {"rev-vdW-DF2": -1.82, "r²SCAN+rVV10": -1.84, "optB88-vdW": -1.83, "BEEF-vdW": -1.81}, "tilt_of_each_tail_degrees": [54, 48], "thickness_Å": 7.8, "gauche_bonds_within_the_cell's_tails": 0, "each_molecule's_bonds_to_the_face_Å": ["O–Ti 2.24", "O–Ti 2.23"], "packings_relaxed_with_the_potential": 443, "DFT's_other_packings_above_it_eV_per_molecule": [0.05, 0.08, 0.23], "doubts": ["Some of these results are doubtful; see the notes after them."], "notes_on_the_results": {"doubts": ["Protons moved as it relaxed. In each cell the molecules have given none to the face, where by the equation they give 2. The values are of the relaxed structure."]}}, {"molecules_per_nm²": 2.58, "area_per_molecule_Å²": 38.7, "molecules_in_the_cell": 1, "k_points": "3×3", "energy_of_the_equation_per_molecule_eV": {"rev-vdW-DF2": -1.52, "r²SCAN+rVV10": -1.65, "optB88-vdW": -1.86, "BEEF-vdW": -1.21}, "energy_per_area_in_rev-vdW-DF2_eV_per_nm²": -3.9, "change_of_work_function_eV": {"rev-vdW-DF2": -1.34, "r²SCAN+rVV10": -1.36, "optB88-vdW": -1.35, "BEEF-vdW": -1.33}, "tilt_of_each_tail_degrees": [64], "thickness_Å": 5.9, "gauche_bonds_within_the_cell's_tails": 0, "each_molecule's_bonds_to_the_face_Å": ["O–Ti 2.24"], "packings_relaxed_with_the_potential": 203, "DFT's_other_packings_above_it_eV_per_molecule": [0.03, 0.12], "doubts": ["Some of these results are doubtful; see the notes after them."], "notes_on_the_results": {"doubts": ["Protons moved as it relaxed. In each cell the molecules have given none to the face, where by the equation they give 1. The values are of the relaxed structure."]}}], "between_the_densities": {"molecules_per_nm²_with_the_lowest_energy_per_molecule": {"rev-vdW-DF2": 5.17, "r²SCAN+rVV10": 5.17, "optB88-vdW": 5.17, "BEEF-vdW": 3.45}, "one_density_is_within_0.05_eV_of_the_lowest_in_every_method": true, "energy_of_each_added_molecule_eV": {"from 2.58 to 3.45 per nm²": {"rev-vdW-DF2": -1.5, "r²SCAN+rVV10": -1.5, "optB88-vdW": -1.8, "BEEF-vdW": -1.2}, "from 3.45 to 5.17 per nm²": {"rev-vdW-DF2": -1.6, "r²SCAN+rVV10": -1.8, "optB88-vdW": -2.0, "BEEF-vdW": -0.9}}, "note": "An added molecule's energy is a small difference between two layers, which magnifies their errors several times."}, "structure_of_one_layer": {"molecules_per_nm²": 5.17, "cell_Å": [[1.888, 5.124, 0.0], [-7.55, 0.0, 0.0], [0.0, 0.0, 42.0]], "atoms_Å": ["O -3.78 1.53 1.00 held", "Ti -3.78 3.12 1.88 held", "O -5.66 3.63 1.66 held", "O -3.78 5.08 2.40 held", "Ti -3.78 0.34 2.41 held", "O -3.78 2.17 3.38 held", "O -5.67 5.03 4.48", "Ti -0.00 1.64 5.33", "O -5.67 2.07 5.40", "O -0.00 3.57 6.00", "Ti -5.67 3.93 6.10", "O -0.01 0.63 6.89", "O -5.64 3.55 8.06", "Ti -0.01 0.20 8.85", "O -5.68 0.63 8.95", "O -0.01 2.12 9.48", "Ti -5.69 2.50 9.72", "O -5.71 4.32 10.44", "O -5.80 2.13 11.63", "Ti -5.70 3.89 12.46", "O -0.02 4.39 12.51", "O -0.04 0.68 13.42", "Ti -5.68 1.13 13.37", "O -5.64 2.86 14.00", "O -0.00 1.53 1.00 held", "Ti -0.00 3.12 1.88 held", "O -1.89 3.63 1.66 held", "O -0.00 5.08 2.40 held", "Ti -0.00 0.34 2.41 held", "O -0.00 2.17 3.38 held", "O -1.89 5.04 4.48", "Ti -3.79 1.67 5.31", "O -1.89 2.07 5.39", "O -3.78 3.57 5.97", "Ti -1.89 3.93 6.05", "O -3.79 0.64 6.88", "O -1.92 3.55 8.03", "Ti -3.81 0.27 8.79", "O -1.91 0.63 8.92", "O -3.79 2.09 9.61", "Ti -1.88 2.47 9.60", "O -1.90 4.31 10.38", "O -1.75 2.14 11.59", "Ti -1.98 4.08 12.25", "O -3.84 4.35 12.41", "O -3.81 0.78 12.89", "Ti -1.87 1.11 13.12", "O -2.06 2.95 13.93", "O -5.15 0.31 15.06", "C -5.74 0.41 16.35", "C -5.72 -0.94 17.06", "C -5.94 -0.83 18.56", "C -5.84 -2.17 19.30", "C -5.94 -2.03 20.82", "C -5.87 -3.36 21.56", "C -5.95 -3.21 23.08", "C -5.93 -4.55 23.83", "H -5.17 1.16 16.94", "H -6.78 0.80 16.27", "H -4.73 -1.41 16.87", "H -6.47 -1.61 16.59", "H -6.92 -0.37 18.77", "H -5.19 -0.13 18.99", "H -6.63 -2.85 18.94", "H -4.88 -2.66 19.03", "H -5.13 -1.37 21.18", "H -6.88 -1.51 21.08", "H -6.70 -4.02 21.22", "H -4.94 -3.89 21.29", "H -5.11 -2.58 23.43", "H -6.87 -2.65 23.35", "H -6.78 -5.18 23.53", "H -5.01 -5.11 23.60", "H -5.97 -4.41 24.92", "O -2.47 0.57 15.16", "C -1.93 -0.54 15.93", "C -2.12 -0.32 17.42", "C -1.97 -1.63 18.20", "C -2.12 -1.46 19.71", "C -2.06 -2.79 20.46", "C -2.17 -2.64 21.98", "C -2.12 -3.97 22.73", "C -2.17 -3.82 24.24", "H -2.42 -1.47 15.59", "H -0.87 -0.63 15.65", "H -3.13 0.09 17.60", "H -1.40 0.44 17.79", "H -0.98 -2.08 17.98", "H -2.72 -2.35 17.83", "H -1.34 -0.78 20.09", "H -3.09 -0.96 19.92", "H -2.87 -3.45 20.11", "H -1.12 -3.31 20.21", "H -1.34 -1.99 22.34", "H -3.10 -2.11 22.23", "H -2.96 -4.61 22.38", "H -1.20 -4.52 22.44", "H -1.31 -3.24 24.62", "H -3.09 -3.30 24.56", "H -2.15 -4.80 24.75", "H -2.74 3.26 14.57", "H -3.48 0.49 15.15"]}, "run_times": ["rev-vdW-DF2 relaxation of a molecule in VASP, with the learned potential PET-MAD-S choosing the steps, 2 runs (27 atoms): 233 to 370 s each on 32 vCPUs (AMD EPYC).", "single points of a molecule in VASP, in rev-vdW-DF2, optB88-vdW, BEEF-vdW (27 atoms): 374 s on 32 vCPUs (AMD EPYC).", "single points of a molecule in VASP, in r²SCAN+rVV10 (27 atoms): 314 s on 32 vCPUs (Intel Xeon).", "search over packings with the learned potential PET-MAD-S and D3, 12 runs (66 to 126 atoms): 515 to 1,296 s each on 32 vCPUs (AMD EPYC, Intel Xeon).", "rev-vdW-DF2 relaxation in VASP, with the learned potential PET-MAD-S choosing the steps, 13 runs (72 to 126 atoms): 449 to 1,389 s each on 32 vCPUs (AMD EPYC, Intel Xeon).", "rev-vdW-DF2 relaxation in VASP, with the learned potential PET-MAD-S choosing the steps, 3 runs (48 atoms): 698 to 1,401 s each on 16 vCPUs (AMD EPYC).", "single points in VASP, in rev-vdW-DF2, optB88-vdW, BEEF-vdW, 4 runs (72 to 126 atoms): 399 to 753 s each on 32 vCPUs (AMD EPYC, Intel Xeon).", "single points in VASP, in r²SCAN+rVV10, 5 runs (48 to 126 atoms): 776 to 2,304 s each on 32 vCPUs (AMD EPYC, Intel Xeon).", "single points in VASP, in rev-vdW-DF2, with spin, 3 runs (75 to 126 atoms): 481 to 2,240 s each on 32 vCPUs (AMD EPYC).", "single points in VASP, in rev-vdW-DF2, optB88-vdW, BEEF-vdW (48 atoms): 665 s on 16 vCPUs (Intel Xeon).", "search over packings with the learned potential PET-MAD-S and D3, 6 runs (57 to 75 atoms): 183 to 443 s each on 16 vCPUs (AMD EPYC, Intel Xeon)."]}